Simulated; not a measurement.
{"property": "wetting of a surface by a metal: the energies of its first pseudomorphic layers", "metal": "Pd", "substrate": "Ta(100)", "series": ["Whole layers on Ta(100), by the metal", "Whole layers of Pd, by the substrate"], "slab": "The slab was cut from the bulk crystal, and its lowest 2 atoms are held. Its cell has 10 atoms.", "method": "Plane-wave PAW DFT, with a dipole correction, a 15×15 k-mesh and 0.15 eV of Gaussian smearing, from which the energies are extrapolated to none. r²SCAN+rVV10 (cutoff 450 eV) chose the structures. PBEsol (420 eV), rev-vdW-DF2 (420 eV) and RPBE (420 eV) relaxed those again wherever they give a value, with no wider search. Each of these has its own lattice constant. In the DFT code each final energy had a search for lower electronic states with collinear spins, which doesn't try every magnetic order. There is no spin–orbit, zero-point or thermal term, and no vibrations were calculated. The free atom is in each method's lowest state, which needn't be the real atom's.", "search": "Each layer has one atom in the face's smallest cell. It was relaxed from each deep hollow of the best stack so far. Each method then relaxed the best again from a shifted start with no symmetry, while the other places may be saddles. The buried layer began as the first, with its atom and the substrate's top one swapped. The face's smallest cell allows nothing with a longer period, such as a slightly denser or looser layer, a dislocation, a ripple, or an alloy or antiferromagnetic order within a layer, any of which could lie lower. The clean face is unreconstructed too, which favours wetting where the real one reconstructs.", "definitions": "A layer's energy is the best stack's with it less the best without it, for each atom, over the unstrained bulk metal. If the first is negative, a whole layer is lower than large islands on this bare surface, so the metal wets it in equilibrium. If it's positive, this pseudomorphic layer alone doesn't wet.", "known_errors": "This method missed our own mark against measurements. In r²SCAN+rVV10 the first layer's sign gave the observed growth in 29 of 35 pairs, and wrongly said 'wets' in 1 and 'does not wet' in 5, while guessing that metals alone are wetted gets 29. Most of the latter misses are cobalt's. Real growth needn't be in equilibrium, and no nitride or carbide was among those pairs. On twelve of their own faces, metals' layers, which should be zero, were within 0.04 eV of it (about 1% of their cohesive energies). The smallest cell can hold a layer that isn't stable. Growing a stack layer by layer can miss a lower one. ", "doubts": ["Bulk Pd is magnetic in r²SCAN+rVV10 and RPBE, which the real metal isn't."], "layers'_energies_over_the_bulk_metal_eV": {"layer 1": {"r²SCAN+rVV10": -1.39, "PBEsol": -1.38, "rev-vdW-DF2": -1.39, "RPBE": -1.47}, "layer 2": {"r²SCAN+rVV10": -0.29, "PBEsol": -0.27, "rev-vdW-DF2": -0.26, "RPBE": -0.3}, "layer 3": {"r²SCAN+rVV10": 0.19, "PBEsol": 0.21, "rev-vdW-DF2": 0.18, "RPBE": 0.17}}, "agreement_on_the_sign": {"layer 1": "all 4 methods agree", "layer 2": "all 4 methods agree", "layer 3": "all 4 methods agree"}, "first_layer's_change_of_the_surface_energy_J_per_m2": {"r²SCAN+rVV10": -2.05, "PBEsol": -2.05, "rev-vdW-DF2": -2.05, "RPBE": -2.11}, "first_layer's_binding_against_free_atoms_eV": {"r²SCAN+rVV10": 5.83, "PBEsol": 5.82, "rev-vdW-DF2": 5.42, "RPBE": 4.56}, "first_layer_buried_under_the_substrate's_top_layer_over_lying_on_it_eV": {"r²SCAN+rVV10": 1.76, "PBEsol": 1.63, "rev-vdW-DF2": 1.66, "RPBE": 1.79}, "free_atom's_unpaired_electrons": {"r²SCAN+rVV10": 0.0, "PBEsol": 0.0, "rev-vdW-DF2": 0.0, "RPBE": 0.0}, "bulk_metal_cohesive_energy_eV": {"r²SCAN+rVV10": 4.44, "PBEsol": 4.44, "rev-vdW-DF2": 4.02, "RPBE": 3.09}, "in_r²SCAN+rVV10": {"surface_cell_ang": [[3.294, 0.0], [0.0, 3.294]], "bulk_metal": "fcc, with a = 3.890 Å", "principal_strains_of_the_layers_percent": {"against its own fcc (100)": [19.7, 19.7], "against bcc (100) at the same volume per atom": [6.7, 6.7]}, "clean_slab": {"work_function_eV": 3.91}, "with 1 layer": {"neighbours_beneath_from_the_first_layer_up": ["4 Ta at 2.73 Å and 1 Ta at 3.05 Å, and straight above Ta at a depth of 3.05 Å"], "bader_charges_from_the_first_layer_up_e": [-0.8], "Hirshfeld_moments_from_the_first_layer_up_muB": [0.0], "top_layer's_d_band_centre_within_-10_to_8_eV_of_the_Fermi_level_eV": -2.89, "work_function_eV": 4.49, "atoms_ang": ["Ta 0.000 0.000 2.000", "Ta 1.647 1.647 3.647", "Ta 0.000 0.000 5.257", "Ta 1.647 1.647 6.949", "Ta 0.000 0.000 8.586", "Ta 1.647 1.647 10.230", "Ta 0.000 0.000 11.885", "Ta 1.647 1.647 13.557", "Ta 0.000 0.000 15.175", "Ta 1.647 1.647 16.791", "Pd 3.294 3.294 18.222"]}, "with 2 layers": {"neighbours_beneath_from_the_first_layer_up": ["4 Ta at 2.66 Å and 1 Ta at 2.99 Å, and straight above Ta at a depth of 2.99 Å", "1 Ta at 2.70 Å and 4 Pd at 2.73 Å, and straight above Ta at a depth of 2.70 Å"], "bader_charges_from_the_first_layer_up_e": [-0.72, -0.25], "Hirshfeld_moments_from_the_first_layer_up_muB": [0.0, 0.0], "top_layer's_d_band_centre_within_-10_to_8_eV_of_the_Fermi_level_eV": -1.76, "work_function_eV": 4.57, "atoms_ang": ["Ta 0.000 0.000 2.000", "Ta 1.647 1.647 3.647", "Ta 0.000 0.000 5.258", "Ta 1.647 1.647 6.950", "Ta 0.000 0.000 8.585", "Ta 1.647 1.647 10.226", "Ta 0.000 0.000 11.896", "Ta 1.647 1.647 13.539", "Ta 0.000 0.000 15.135", "Ta 1.647 1.647 16.844", "Pd 3.294 3.294 18.125", "Pd 4.941 4.941 19.545"]}, "with 3 layers": {"neighbours_beneath_from_the_first_layer_up": ["4 Ta at 2.68 Å and 1 Ta at 3.01 Å, and straight above Ta at a depth of 3.01 Å", "4 Pd at 2.73 Å and 1 Ta at 2.75 Å, and straight above Ta at a depth of 2.75 Å", "4 Pd at 2.69 Å and 1 Pd at 2.78 Å, and straight above Pd at a depth of 2.78 Å"], "bader_charges_from_the_first_layer_up_e": [-0.68, -0.17, -0.08], "Hirshfeld_moments_from_the_first_layer_up_muB": [0.0, 0.0, 0.0], "top_layer's_d_band_centre_within_-10_to_8_eV_of_the_Fermi_level_eV": -1.53, "work_function_eV": 4.45, "atoms_ang": ["Ta 0.000 0.000 2.000", "Ta 1.647 1.647 3.647", "Ta 0.000 0.000 5.256", "Ta 1.647 1.647 6.948", "Ta 0.000 0.000 8.584", "Ta 1.647 1.647 10.224", "Ta 0.000 0.000 11.888", "Ta 1.647 1.647 13.531", "Ta 0.000 0.000 15.141", "Ta 1.647 1.647 16.830", "Pd 3.294 3.294 18.147", "Pd 4.941 4.941 19.578", "Pd 6.588 6.588 20.927"]}, "with the buried layer": {"top_atoms_ang": ["Ta 1.647 1.647 13.495", "Ta 0.000 0.000 15.063", "Pd 1.647 1.647 16.704", "Ta 3.294 3.294 18.000"]}}, "run_times": ["r²SCAN+rVV10 relaxation of a bulk metal in the DFT code, 2 runs (1 atoms): 9 to 12 s each on 8 vCPUs (AMD EPYC).", "r²SCAN+rVV10 relaxation of a clean slab (10 atoms): 170 s on 16 vCPUs (AMD EPYC).", "r²SCAN+rVV10 relaxation of whole layers, with the search for lower states, in the DFT code, 4 runs (11 to 13 atoms): 238 to 742 s each on 8 vCPUs (AMD EPYC, Intel Xeon).", "r²SCAN+rVV10 relaxation of whole layers from a shifted start, with no symmetry, in the DFT code, 8 runs (11 to 13 atoms): 98 to 690 s each on 8 vCPUs (AMD EPYC).", "PBEsol relaxation of a bulk metal in the DFT code, 2 runs (1 atoms): 7 to 8 s each on 8 vCPUs (AMD EPYC).", "PBEsol relaxation of a clean slab (10 atoms): 13 s on 16 vCPUs (AMD EPYC).", "PBEsol relaxation of whole layers, with the search for lower states, in the DFT code, 4 runs (11 to 13 atoms): 197 to 284 s each on 8 vCPUs (AMD EPYC).", "PBEsol relaxation of whole layers from a shifted start, with no symmetry, in the DFT code, 4 runs (11 to 13 atoms): 73 to 118 s each on 8 vCPUs (AMD EPYC).", "rev-vdW-DF2 relaxation of a bulk metal in the DFT code, 2 runs (1 atoms): 9 to 11 s each on 8 vCPUs (AMD EPYC).", "rev-vdW-DF2 relaxation of a clean slab (10 atoms): 19 s on 16 vCPUs (AMD EPYC).", "rev-vdW-DF2 relaxation of whole layers, with the search for lower states, in the DFT code, 4 runs (11 to 13 atoms): 173 to 324 s each on 8 vCPUs (AMD EPYC).", "rev-vdW-DF2 relaxation of whole layers from a shifted start, with no symmetry, in the DFT code, 4 runs (11 to 13 atoms): 74 to 124 s each on 8 vCPUs (AMD EPYC).", "RPBE relaxation of a bulk metal in the DFT code, 2 runs (1 atoms): 9 to 12 s each on 8 vCPUs (AMD EPYC).", "RPBE relaxation of a clean slab (10 atoms): 15 s on 16 vCPUs (AMD EPYC).", "RPBE relaxation of whole layers, with the search for lower states, in the DFT code, 4 runs (11 to 13 atoms): 149 to 194 s each on 8 vCPUs (AMD EPYC).", "RPBE relaxation of whole layers from a shifted start, with no symmetry, in the DFT code, 4 runs (11 to 13 atoms): 82 to 245 s each on 8 vCPUs (AMD EPYC).", "r²SCAN+rVV10 single point of a clean slab, with the search for lower states, in the DFT code (10 atoms): 134 s on 16 vCPUs (AMD EPYC).", "r²SCAN+rVV10 states of a free atom in the DFT code (1 atoms): 108 s on 8 vCPUs (AMD EPYC).", "PBEsol single point of a clean slab, with the search for lower states, in the DFT code (10 atoms): 64 s on 16 vCPUs (AMD EPYC).", "PBEsol states of a free atom in the DFT code (1 atoms): 14 s on 8 vCPUs (AMD EPYC).", "rev-vdW-DF2 single point of a clean slab, with the search for lower states, in the DFT code (10 atoms): 68 s on 16 vCPUs (AMD EPYC).", "rev-vdW-DF2 states of a free atom in the DFT code (1 atoms): 28 s on 8 vCPUs (AMD EPYC).", "RPBE single point of a clean slab, with the search for lower states, in the DFT code (10 atoms): 77 s on 16 vCPUs (AMD EPYC).", "RPBE states of a free atom in the DFT code (1 atoms): 18 s on 8 vCPUs (AMD EPYC)."]}